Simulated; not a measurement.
{"formula": "TiPdAg", "space_group": "I4mm", "property": "plasma frequency and Fermi velocity", "method": {"name": "r²SCAN", "program": "The DFT code and BoltzTraP2 26.3.1", "known_error": "In our tests on 28 metals, its plasma frequencies missed the measured ones by 13% in the median and were mostly too high, most of all in the magnets Fe and FeSn, at 1.7 and 2.6 times the measured."}, "notes": ["BoltzTraP2 interpolated the bands from 387 irreducible k-points. The sums over the Fermi surface are at 300 K, without spin–orbit coupling. The plasma frequency is Drude's, unscreened. All electrons are taken to have one mean free path λ, which isn't calculated. Correlations that make electrons heavier are left out."], "structure": {"cell": {"a": 3.331, "c": 8.644}, "sites": [["Ti", "2a", 0, 0, 0], ["Pd", "2a", 0, 0, 0.3541], ["Ag", "2a", 0, 0, 0.6759]], "relaxed_in": "r²SCAN", "starting_structure": "a guess, made by putting other elements into a structure that a learned potential had relaxed, and scaling its cell"}, "values": {"plasma_frequency_eV": 3.67, "rms_fermi_velocity_1e5_m_per_s": 4.03, "resistivity_times_mean_free_path_1e-16_ohm_m2": 15.8, "lowest_plasma_frequency_eV": 3.28, "highest_plasma_frequency_eV": 3.85, "resistivity_times_mean_free_path_along_best_axis_1e-16_ohm_m2": 14.9, "resistivity_times_mean_free_path_along_worst_axis_1e-16_ohm_m2": 17.9}, "ground_state": {"method": "r²SCAN", "program": "dft", "energy_above_hull_meV_per_atom": 31, "magnetic_order": "none"}, "notes_on_the_results": {"notes": ["The plasma frequency is 3.85 eV in the ab plane and 3.28 along c, with a root mean square of 3.67. On their own k-mesh, these sums have 0.51 states per eV and atom at the Fermi level.", "The resistivity times λ is 14.9 × 10⁻¹⁶ Ω m² in the ab plane and 17.9 along c, with a harmonic mean of 15.8."]}, "run_times": {"this_property": ["r²SCAN single point with band energies, 3 runs (3 atoms, 864 k-points): from 8 s (bands at 153 k-points) to 13 s (bands at 387 k-points) on 4 vCPUs (AMD EPYC), summing to 32 s.", "BoltzTraP2, band interpolation and Boltzmann transport, 2 runs (3 atoms): 6 s (2 bands, 153 irreducible k-points) and 8 s (3 bands, 387 irreducible k-points) on 4 vCPUs (AMD EPYC).", "Together these used 3.1 vCPU-minutes."]}}